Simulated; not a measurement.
{"material": "amorphous Si₆₁Y₂₆Al₁₃ oxide", "family": "silicate, aluminate and oxynitride glasses", "design": {"Al": 13, "Mg": 0, "Sr": 0, "La": 0, "Y": 26, "Sc": 0, "Ta": 0, "Ti": 0, "nitrogen": 0}, "nominal_atomic_percent": {"Si": 21.75, "Y": 9.27, "Al": 4.63, "O": 64.35}, "method": "One small cell of this glass, which a learned potential quenched from the melt. r²SCAN in the DFT code relaxed the atoms without spin, in a cell whose volume the potential had set, and HSE06 was run on the result. A gap lies between a cell's highest filled and lowest empty levels at Γ, so tail and defect states count. The formation energy is from the elements' crystals and O₂ and N₂ molecules, with no correction. The quench is many orders of magnitude faster than any real melt's, and the glass has no hydrogen or pores, so a deposited film may be denser or lighter. This composition may crystallise or unmix when it is really melted.", "check_against_measurements": "None of these values has been checked against measurements.", "atoms_in_the_cell": {"Al": 4, "O": 52, "Si": 17, "Y": 8}, "shows_crystalline_order": false, "formation_energy_ev_per_atom": -3.195, "r2scan_gap_ev": 4.308, "hse06_gap_ev": 5.421, "relaxation": {"converged": true, "steps": 7, "energy_change_ev": -0.106, "largest_force_left_ev_per_angstrom": 0.022}, "structure_from_the_learned_potential": {"cubic_cell_side_angstrom": 10.437, "positions_angstrom": {"Al": [[1.367, 7.928, 10.435], [9.928, 6.961, 3.893], [9.687, 5.727, 0.887], [4.954, 7.323, 6.955]], "O": [[5.765, 5.116, 1.688], [10.152, 7.402, 0.107], [7.367, 9.593, 2.516], [10.377, 8.68, 3.336], [9.694, 2.802, 3.523], [7.92, 1.149, 4.646], [8.245, 3.938, 8.553], [1.217, 7.201, 7.355], [9.008, 3.978, 1.147], [7.598, 5.382, 6.496], [1.406, 9.736, 6.52], [4.252, 3.344, 7.292], [3.915, 5.056, 3.725], [0.799, 6.272, 4.927], [5.757, 6.82, 5.527], [6.58, 4.739, 4.129], [0.086, 1.309, 5.501], [5.126, 0.938, 6.248], [4.972, 9.674, 10.146], [8.793, 3.15, 6.043], [8.765, 9.391, 7.432], [4.913, 10.237, 2.905], [7.547, 9.054, 9.883], [3.995, 1.144, 8.647], [10.12, 5.123, 7.079], [1.303, 9.281, 1.235], [5.024, 2.859, 2.941], [1.99, 0.292, 3.444], [2.589, 8.271, 3.474], [0.64, 2.064, 1.365], [3.514, 8.413, 6.712], [5.749, 7.555, 2.55], [5.945, 9.185, 4.826], [1.965, 8.94, 9.063], [0.494, 4.945, 10.264], [2.25, 4.877, 6.706], [2.47, 4.253, 1.511], [2.702, 1.423, 6.214], [4.384, 5.975, 7.835], [5.81, 7.177, 10.388], [8.454, 1.586, 1.499], [8.285, 6.827, 4.416], [5.904, 8.444, 7.953], [2.423, 6.612, 0.524], [9.679, 10.266, 9.968], [2.911, 4.419, 9.307], [5.802, 1.701, 0.314], [0.864, 1.423, 8.109], [8.017, 6.649, 1.281], [3.244, 1.106, 0.623], [0.041, 6.074, 2.477], [7.599, 0.912, 8.546]], "Si": [[3.463, 4.69, 7.791], [6.0, 8.56, 9.563], [1.154, 0.93, 6.632], [4.064, 1.763, 7.132], [2.053, 5.012, 0.121], [1.442, 9.287, 2.899], [0.971, 5.848, 6.498], [6.391, 6.591, 1.367], [2.05, 8.561, 7.461], [9.219, 2.1, 4.923], [8.505, 10.022, 8.87], [8.688, 4.382, 7.096], [6.011, 9.017, 3.204], [7.055, 5.99, 5.107], [5.29, 4.475, 3.156], [9.648, 2.663, 1.888], [4.577, 0.821, 10.16]], "Y": [[2.765, 2.246, 2.378], [1.259, 0.706, 10.064], [3.675, 9.906, 4.868], [7.696, 2.582, 10.0], [6.6, 1.32, 2.678], [7.084, 10.306, 6.342], [9.039, 8.872, 1.264], [2.295, 6.114, 2.956]]}}, "structure_relaxed_by_dft": {"cubic_cell_side_angstrom": 10.437, "positions_angstrom": {"Al": [[1.372, 7.926, 0.005], [9.928, 6.948, 3.909], [9.69, 5.733, 0.918], [4.954, 7.298, 6.96]], "O": [[5.739, 5.135, 1.693], [10.156, 7.408, 0.154], [7.341, 9.612, 2.52], [10.374, 8.678, 3.314], [9.755, 2.804, 3.509], [7.953, 1.184, 4.638], [8.306, 3.905, 8.547], [1.286, 7.169, 7.43], [8.99, 3.988, 1.166], [7.522, 5.296, 6.514], [1.397, 9.704, 6.527], [4.235, 3.349, 7.274], [3.919, 5.069, 3.762], [0.832, 6.336, 4.952], [5.746, 6.788, 5.528], [6.582, 4.728, 4.107], [0.107, 1.26, 5.474], [5.137, 0.953, 6.211], [4.985, 9.665, 10.141], [8.913, 3.163, 6.042], [8.751, 9.408, 7.415], [4.89, 10.262, 2.899], [7.549, 9.054, 9.869], [4.061, 1.141, 8.627], [10.066, 5.243, 7.073], [1.293, 9.301, 1.233], [4.997, 2.867, 2.926], [1.989, 0.316, 3.419], [2.58, 8.295, 3.479], [0.635, 2.084, 1.322], [3.531, 8.43, 6.71], [5.728, 7.566, 2.569], [5.92, 9.188, 4.812], [1.965, 8.966, 9.07], [0.485, 4.953, 10.287], [2.194, 4.83, 6.707], [2.481, 4.252, 1.515], [2.708, 1.385, 6.223], [4.316, 5.974, 7.837], [5.81, 7.176, 10.404], [8.461, 1.589, 1.498], [8.296, 6.781, 4.466], [5.907, 8.408, 7.962], [2.408, 6.6, 0.543], [9.656, 10.296, 9.947], [2.873, 4.392, 9.301], [5.814, 1.676, 0.339], [0.859, 1.41, 8.093], [8.006, 6.679, 1.336], [3.252, 1.101, 0.588], [0.055, 6.044, 2.509], [7.57, 0.91, 8.528]], "Si": [[3.415, 4.674, 7.787], [6.011, 8.542, 9.564], [1.156, 0.893, 6.633], [4.08, 1.758, 7.118], [2.04, 5.005, 0.124], [1.436, 9.3, 2.898], [0.969, 5.872, 6.51], [6.382, 6.604, 1.391], [2.073, 8.558, 7.475], [9.273, 2.107, 4.906], [8.483, 10.03, 8.852], [8.703, 4.385, 7.092], [5.985, 9.039, 3.187], [7.045, 5.952, 5.121], [5.274, 4.478, 3.162], [9.646, 2.673, 1.877], [4.6, 0.808, 10.15]], "Y": [[2.781, 2.248, 2.333], [1.244, 0.699, 10.044], [3.681, 9.921, 4.875], [7.687, 2.58, 9.98], [6.608, 1.335, 2.673], [7.108, 10.306, 6.308], [9.042, 8.898, 1.251], [2.31, 6.124, 2.954]]}}, "run_times": ["a learned potential's quench at 7 K/ps in LAMMPS, 4 melts to a run, 4 runs (401 atoms): 2,961 to 3,588 s each on 4 vCPUs (AMD EPYC).", "a learned potential's quench of 6 small cells in LAMMPS (81 atoms): 207 s on 4 vCPUs (AMD EPYC).", "r²SCAN relaxation, 6 runs (79 to 84 atoms): 24 to 106 s each on 16 vCPUs (AMD EPYC, Intel Xeon).", "r²SCAN single point, 6 runs (79 to 84 atoms): 8 to 12 s each on 16 vCPUs (Intel Xeon).", "HSE06 single point, 6 runs (79 to 84 atoms): 21 to 36 s each on 16 vCPUs (Intel Xeon)."]}